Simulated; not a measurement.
{"material": "P4/mmm MnPt(110) on P6₃/mmc GaS(0001)", "family": "metals on semiconductors and insulators", "design": {"substrate": "GaS", "film": "MnPt", "fit": 1}, "method": "One abrupt interface between two stoichiometric slabs in vacuum, at 0 K, with the film strained to the substrate. Indices are on the axes of each space group's standard setting. Each crystal was relaxed beforehand in r²SCAN+rVV10 in VASP. The learned potential PET-MAD ranked its faces and endings, and with D3 chose the arrangement, and but for magnetic metals and some other magnets set the film's thinning and inner displacements and each slab's far face, which DFT holds as they are. r²SCAN+rVV10 in our DFT code (PAW, 480 eV, dipole correction) relaxed up to 6 Å on each side of the interface, and the same atoms of each slab alone, for up to three pairs of endings. The values are those of the pair with the highest work of separation less the cost of its two cuts, which is the potential's less what the bare slabs gain in DFT. Band edges are those of the unstrained bulk crystals in HSE06, plus any spin–orbit shift from r²SCAN in VASP, lined up by the atoms' potentials in each slab's middle, and followed to the interface along any field there.", "check_against_measurements": {"summary": "The barriers were compared with published measurements on 249 pairs, whatever face was measured and with a pair's two barriers related by its measured gap, and were 0.45 eV off for electrons and 0.53 for holes (root mean square), with the largest misses on wide gaps. Their differences between two substrates under one metal beat predicting none, though for electrons only narrowly without the gaps of over 5 eV, but those between two metals on one substrate didn't: they were 0.44 eV off against 0.38, though 70% of those measured at 0.2 eV or more had the right sign. The works were compared with those of 62 pairs, mostly from liquid drops on ceramics or glass and then raised by 28% (the median by which the solid metals' calculated surface energies exceed their liquids' measured surface tensions), and were 0.76 J/m² too high on average, most of all on nitrides, SiC and diamond, and their differences were worse than predicting none (1.04 against 0.54 J/m²). The dipole is unchecked. Where two metals' barriers were calculated to differ by 0.65 eV or more, the measured difference was typically a third of that, so a ranking of metals is the calculation's, and may not hold in real contacts. The 25 electron barriers that were calculated at 0.6 eV or less, with 1.5 eV or more for holes, were 0.5 eV too low on average. About a fifth of the library was added after this comparison: most of its magnets, ordered alloys and semimetals, every crystal of over 24 atoms, and those with Pr, Nd or a noble gas. Eleven electron barriers with those metals, seven of them Cr's, were then 0.77 eV off, or 0.43 without Cr on BN, which was 2.2 eV too low. Three more were stopped unfinished.", "properties": {"electron barrier": {"bar": "missed, with an error in a change of substrate of 0.63 eV, against a bar of 0.40 and 1.31 for predicting no change", "least_change_taken_as_resolved": "0.65 eV"}, "hole barrier": {"bar": "missed, with an error in a change of substrate of 0.80 eV, against a bar of 0.40 and 1.71 for predicting no change", "least_change_taken_as_resolved": "0.8 eV"}}, "failed": {"a barrier's change between two metals on one substrate": "an error of 0.44 eV, against a bar of 0.40 and 0.38 for predicting no change", "work of separation": "an error in a change of 1.04 J/m², against a bar of 0.45 and 0.54 for predicting no change"}}, "known_limit": "Against measurements of liquid metals on crystals with a gap, this method's works of separation did worse than predicting no change. They are those of ideal, clean faces, and can be many times the measured ones, above all on diamond, SiC and nitrides.", "warnings": ["r²SCAN often makes a magnetic metal's moments too large, as it may MnPt's.", "Nothing tests how far the two crystals would react in time, or whether this interface could be grown. Other faces, endings or oxygen contents can give very different values."], "substrate": {"formula": "GaS", "space_group": "P6_3/mmc", "lattice_lengths_A": [3.578, 3.578, 15.471], "face": "(0001)", "cells_in_the_ending": 1, "outer_planes_before_relaxing": "S, Ga at 1.1 Å", "on_the_relaxed_bare_face": "each element's outermost atom lies at a depth of 0.0 Å for S and 1.1 Å for Ga", "hse06_gap_eV": 2.28, "r2scan_rvv10_gap_without_spin_orbit_coupling_eV": 1.82, "spin_orbit_coupling_included": true, "bare_ionisation_energy_eV": 6.06, "bare_electron_affinity_eV": 3.79}, "film": {"formula": "MnPt", "space_group": "P4/mmm", "lattice_lengths_A": [2.826, 2.826, 3.649], "face": "(110)", "cells_in_the_ending": 1, "outer_planes_before_relaxing": "MnPt, MnPt at 2.0 Å", "on_the_relaxed_bare_face": "each element's outermost atom lies at a depth of 0.0 Å for Mn and 0.2 Å for Pt", "note": "The lattice lengths are the unstrained crystal's, and the bare levels the strained film's.", "bare_work_function_eV": 4.49}, "fit": "3 cells of MnPt(110) on 4 of GaS(0001), with [001] along [11-20], in 44.4 Å² and 84 atoms; the film is strained by +3.4% and −1.9% in the plane and −0.8% along its normal", "values": {"electron_barrier_eV": 0.45, "hole_barrier_eV": 1.83, "work_of_separation_J_per_m2": 0.73, "shortest_distance_across_A": 2.39, "interface_dipole_eV": 0.25}, "standard_errors": {}, "definitions": {"electron_barrier_eV": "The substrate's conduction edge less the Fermi level.", "hole_barrier_eV": "The Fermi level less the substrate's valence edge.", "work_of_separation_J_per_m2": "The energy to part the interface into two relaxed slabs, with the film still strained.", "shortest_distance_across_A": "The shortest distance between an atom of the substrate and one of the film.", "interface_dipole_eV": "How far joining raises the film's levels against the substrate's, from where a common vacuum level puts them."}, "search": ["the learned potential PET-MAD, with D3's dispersion, relaxed 32 placings, and has a work of separation of 1.00 J/m² for this one", "GaS ends, before relaxing and in one cell of its face, in S, Ga at 1.1 Å", "MnPt ends, before relaxing and in one cell of its face, in MnPt, MnPt at 2.0 Å", "MnPt's (110) is (100) on the fcc-like axes that are often used for it", "the potential has no spin, and was given V in place of Mn", "in the search, magnetic MnPt kept its bulk's structure throughout"], "other_endings": [], "bonding": "shortest distance across 2.39 Å (Pt–S, the film's atom first); contacts within 1.17 times their covalent radii and 0.7 Å of both atoms' shortest: Pt–S 2.3 per nm² at 2.39 Å, Mn–S 6.8 per nm² at 2.56–2.64 Å", "magnetism": ["bulk MnPt is antiferromagnetic, with 4.0 µB on Mn, which came lowest from 6 collinear starts in VASP's r²SCAN before it was relaxed, by 72 meV for each magnetic atom; longer and non-collinear orders weren't tried, and the real crystal's may differ", "in our DFT code's spheres, which differ from VASP's, its magnetic atoms nearest the interface have 4.1 to 4.2 µB on Mn, against 4.3 µB on Mn at the bare face; inside the slab they have 4.0 µB on Mn", "MnPt's cells are counted as magnetic ones, and its slab's moments needn't cancel", "with spins started as in the bulk, the joined cell has −0.2 µB, and its parts −0.1"], "moments_of_the_structures_atoms_bohr_magnetons": [-0.0, -0.0, -0.0, -0.0, -0.0, -0.0, -0.0, 0.0, -0.0, -0.0, -0.01, -0.0, -0.0, 0.0, -0.0, -0.0, -0.0, -0.0, -0.0, 0.0, 0.0, 0.01, 0.01, 0.0, -0.0, -0.0, -0.0, -0.0, -0.0, -0.0, -0.0, 0.0, 0.0, 0.0, 0.0, 0.0, -0.0, 0.0, -0.0, -0.0, 0.0, -0.0, -0.0, -0.0, -0.01, -0.0, -0.01, 0.01, -0.02, -4.23, 4.03, -0.04, 0.02, -4.04, 4.03, -0.03, 0.03, -3.97, 4.1, 0.0, -0.02, -4.23, 4.03, -0.04, 0.02, -4.04, 4.03, -0.02, 0.03, -3.99, 4.17, 0.04, -0.02, -4.23, 4.03, -0.04, 0.02, -4.04, 4.04, -0.03, 0.03, -3.96, 4.16, 0.0], "structure": {"cell_A": [[3.578, 0.0, 0.0], [0.0, 12.396, 0.0], [0.0, 0.0, 46.08]], "symbols": "S Ga Ga S S Ga Ga S S Ga Ga S S Ga Ga S S Ga Ga S S Ga Ga S S Ga Ga S S Ga Ga S S Ga Ga S S Ga Ga S S Ga Ga S S Ga Ga S Pt Mn Mn Pt Pt Mn Mn Pt Pt Mn Mn Pt Pt Mn Mn Pt Pt Mn Mn Pt Pt Mn Mn Pt Pt Mn Mn Pt Pt Mn Mn Pt Pt Mn Mn Pt", "substrate_atoms": 48, "positions_from_the_learned_potential_A": [[0.0, 2.07, 6.86], [1.79, 1.04, 7.94], [1.79, 1.03, 10.39], [0.0, 2.07, 11.47], [1.79, 1.03, 14.62], [0.0, 2.07, 15.69], [0.0, 2.07, 18.13], [1.79, 1.03, 19.2], [0.0, 2.07, 22.35], [1.79, 1.03, 23.41], [1.86, 1.01, 25.85], [0.06, 1.97, 27.06], [1.79, 5.17, 6.86], [3.58, 4.13, 7.94], [0.0, 4.13, 10.39], [1.79, 5.16, 11.47], [0.0, 4.13, 14.62], [1.79, 5.16, 15.69], [1.79, 5.16, 18.13], [0.0, 4.13, 19.2], [1.79, 5.16, 22.35], [3.56, 4.12, 23.43], [3.39, 4.05, 25.92], [1.55, 5.16, 26.97], [0.0, 8.27, 6.86], [1.79, 7.23, 7.94], [1.79, 7.23, 10.39], [0.0, 8.26, 11.47], [1.79, 7.23, 14.62], [0.0, 8.26, 15.69], [0.0, 8.26, 18.13], [1.79, 7.23, 19.2], [0.0, 8.26, 22.35], [1.8, 7.25, 23.43], [1.81, 7.25, 25.91], [0.07, 8.32, 27.05], [1.79, 11.37, 6.86], [3.58, 10.33, 7.94], [0.0, 10.33, 10.39], [1.79, 11.36, 11.47], [0.0, 10.33, 14.62], [1.79, 11.36, 15.69], [1.79, 11.36, 18.13], [0.0, 10.33, 19.2], [1.79, 11.36, 22.35], [0.0, 10.33, 23.4], [0.08, 10.33, 25.84], [1.88, 11.34, 26.96], [2.55, 5.12, 39.22], [0.77, 3.05, 39.22], [0.77, 5.12, 37.23], [2.55, 3.05, 37.23], [2.55, 5.12, 35.25], [0.77, 3.05, 35.25], [0.77, 5.12, 33.27], [2.55, 3.05, 33.27], [2.55, 5.12, 31.29], [0.77, 3.05, 31.29], [0.77, 5.12, 29.31], [2.55, 3.05, 29.31], [2.55, 0.99, 39.22], [0.77, 11.32, 39.22], [0.77, 0.99, 37.23], [2.55, 11.32, 37.23], [2.55, 0.99, 35.25], [0.77, 11.32, 35.25], [0.77, 0.99, 33.27], [2.55, 11.32, 33.27], [2.55, 0.99, 31.29], [0.77, 11.32, 31.29], [0.77, 0.99, 29.31], [2.55, 11.32, 29.31], [2.55, 9.25, 39.22], [0.77, 7.18, 39.22], [0.77, 9.25, 37.23], [2.55, 7.18, 37.23], [2.55, 9.25, 35.25], [0.77, 7.18, 35.25], [0.77, 9.25, 33.27], [2.55, 7.18, 33.27], [2.55, 9.25, 31.29], [0.77, 7.18, 31.29], [0.77, 9.25, 29.31], [2.55, 7.18, 29.31]], "relaxed_positions_A": [[0.0, 2.07, 6.86], [1.79, 1.04, 7.94], [1.79, 1.03, 10.39], [0.0, 2.07, 11.47], [1.79, 1.03, 14.62], [0.0, 2.07, 15.69], [0.0, 2.07, 18.13], [1.79, 1.03, 19.2], [0.0, 2.07, 22.35], [1.8, 1.03, 23.43], [1.79, 1.0, 25.87], [-0.03, 2.06, 27.04], [1.79, 5.17, 6.86], [3.58, 4.13, 7.94], [0.0, 4.13, 10.39], [1.79, 5.16, 11.47], [0.0, 4.13, 14.62], [1.79, 5.16, 15.69], [1.79, 5.16, 18.13], [0.0, 4.13, 19.2], [1.79, 5.16, 22.35], [3.57, 4.12, 23.41], [3.51, 4.08, 25.84], [1.69, 5.16, 26.93], [0.0, 8.27, 6.86], [1.79, 7.23, 7.94], [1.79, 7.23, 10.39], [0.0, 8.26, 11.47], [1.79, 7.23, 14.62], [0.0, 8.26, 15.69], [0.0, 8.26, 18.13], [1.79, 7.23, 19.2], [0.0, 8.26, 22.35], [1.79, 7.24, 23.42], [1.75, 7.25, 25.85], [-0.01, 8.24, 27.02], [1.79, 11.37, 6.86], [3.58, 10.33, 7.94], [0.0, 10.33, 10.39], [1.79, 11.36, 11.47], [0.0, 10.33, 14.62], [1.79, 11.36, 15.69], [1.79, 11.36, 18.13], [0.0, 10.33, 19.2], [1.79, 11.36, 22.35], [0.01, 10.34, 23.43], [0.1, 10.32, 25.87], [1.92, 11.35, 27.05], [2.52, 5.12, 39.36], [0.73, 3.06, 39.36], [0.73, 5.12, 37.37], [2.52, 3.06, 37.37], [2.52, 5.12, 35.39], [0.73, 3.06, 35.39], [0.74, 5.12, 33.39], [2.52, 3.05, 33.4], [2.55, 5.12, 31.4], [0.74, 3.05, 31.4], [0.79, 5.13, 29.32], [2.53, 3.06, 29.53], [2.52, 0.99, 39.36], [0.73, 11.32, 39.36], [0.73, 0.99, 37.37], [2.52, 11.32, 37.37], [2.52, 0.99, 35.39], [0.73, 11.32, 35.39], [0.72, 0.98, 33.39], [2.51, 11.32, 33.4], [2.5, 0.95, 31.39], [0.69, 11.32, 31.36], [0.69, 1.02, 29.35], [2.43, 11.32, 29.38], [2.52, 9.26, 39.36], [0.73, 7.19, 39.36], [0.73, 9.26, 37.37], [2.52, 7.19, 37.37], [2.52, 9.26, 35.39], [0.73, 7.19, 35.39], [0.72, 9.26, 33.39], [2.53, 7.19, 33.4], [2.5, 9.29, 31.39], [0.75, 7.19, 31.41], [0.71, 9.22, 29.35], [2.55, 7.18, 29.55]], "largest_force_eV_per_A": 0.044}, "run_times": ["structure search with the learned potential PET-MAD and D3 (84 atoms): 102 s on 16 vCPUs (AMD EPYC).", "r²SCAN+rVV10 potentials and edges of a bulk crystal in our DFT code (8 atoms): 5 s on 16 vCPUs (AMD EPYC).", "HSE06 band edges of a bulk crystal in our DFT code (8 atoms): 5 s on 16 vCPUs (AMD EPYC).", "r²SCAN+rVV10 relaxation of a slab in our DFT code, 3 runs (36 to 84 atoms): 36 to 924 s each on 16 vCPUs (AMD EPYC, Intel Xeon).", "r²SCAN+rVV10 single point of a slab in our DFT code (84 atoms): 191 s on 60 vCPUs (AMD EPYC).", "r²SCAN+rVV10 single point of a slab in our DFT code, 2 runs (36 to 48 atoms): 60 to 65 s each on 16 vCPUs (Intel Xeon)."]}